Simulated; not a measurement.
{"property": "local vibrational modes of a defect", "host": "α-quartz SiO₂", "formula": "SiO2", "defect": "an interstitial N", "symbol": "N_i", "charge": "+1", "space_group_of_the_host": "P3_221", "series": ["Local modes of an interstitial atom in α-quartz SiO₂", "Local modes of N_i in α-quartz SiO₂, by charge", "Local modes of N_i(+1) across hosts"], "method": "Every value is calculated by DFT, and not measured, in the plane-wave PAW program VASP 6.6.1, and is in the meta-GGA r²SCAN unless it's under another method's name. The cell has 72 sites, on the lattice of r²SCAN in our DFT code, with one mean-value k-point, a cutoff of 500 eV and the PAW files N_GW_new, O_GW_new and Si. Its charge has a uniform background, and its forces no correction for that. Each run began with a rough one in PBEsol, from neutral atoms, whose mismatch in charge can set off a BRMIX warning there. The form and spin that it starts from were the lowest at this charge in HSE06, in a search of many sites, shapes and spins in our DFT code, in which this charge is stable for some Fermi levels. That leaves out states whose carrier spreads into the host's bands. Such a search misses a lower form in about 4% of cases. r²SCAN relaxed that start, and moved the light atom (N#1) by ±0.02 Å along three axes. The other force constants began as the perfect supercell's in r²SCAN, with guessed springs for new bonds. Those that a local mode needs were then calculated, by further moves along it, until at least 95% of it lay along calculated moves. That analysis is by our own code. To compare methods, the screened hybrid HSE06 and the GGAs PBEsol and RPBE were each set to relax the defect in that cell, and to move it there along the highest of those modes, up to three (only the highest of a degenerate set), allowing for a small change in their shape. All keep that one lattice. Each method's own would change its values. There is no dispersion term, spin–orbit coupling, temperature or zero-point expansion of the lattice.", "lab_check": "For modes of heavier atoms, r²SCAN passed a check against 45 measured lines in semiconductors, with none in an oxide. It found no mode for one. Its harmonic values of the rest were 2.0% off on average and 9% at worst, and its changes between defects in one host were 8% off, with the right sign in 269 of the 270 that were over 3%. HSE06 was about 2% off, and PBEsol and RPBE 3 to 4% too low. Over both H and heavier atoms, 45 isotope shifts were 4.6% off. Most of the measured lines were read in abstracts, reviews and tables, and no mode in a gap of the host's bands was among them.", "known_error": "In 95 defects in oxides, nitrides and other crystals with wide gaps, a cell of about twice this size changed local modes by 0.5% on average and 2.6% at most, but for one that relaxed otherwise. A 2×2×2 k-mesh changed those of about 120 defects by 0.2% on average and 3% at most. Harder PAW files at 950 eV changed 115 defects' modes by 0.5% on average and 7% at most. Moving every atom changed three defects' by at most 0.2%. A mode near a band's edge can count as local in one cell and not in another, and one can be missed if it's weakly localised, above all in a gap, or if it lies mostly on a displaced neighbour. Under 1,000 cm⁻¹ HSE06's values, which come from its forces, are now and then rough. ", "definitions": "A local mode here lies outside the perfect crystal's phonon bands (over 1% above their top, or in a gap and 2.5% clear of them), and has at least 30% of its kinetic energy on the light atoms and their neighbours. The defect's other atoms may have modes of their own, which are given apart, and only where they were calculated and lie over 2% above the bands. The point group is that of the atoms within about 3 Å of the defect, to 0.05 Å. Modes that it makes degenerate are given as one, at their mean, since the cell's shape and its k-points can split them, and can lower the point group too. Wavenumbers are harmonic unless they're called anharmonic, and are for each element's commonest isotope. Whether a mode shows in infrared absorption or Raman scattering isn't calculated. A light atom's force constants and own wavenumbers are with every other atom held, along its three principal axes, and aren't lines of a spectrum. Its quartiles are those of the wavenumbers among which its kinetic energy along that axis is shared once all atoms move. Inside the host's bands these are rough, since they rest mostly on the perfect crystal's force constants, and are no sharp lines. A small v is a vacancy.", "notes": ["In its shape's description a list of an atom's neighbours stops at twelve, so more can lie within its range of lengths."], "structure_in_r²SCAN": {"shape": "One N lies on a 2-fold site of O, with 1 O at 1.21 Å and 2 Si at 1.86 to 1.87 Å. One O lies between the sites, with 1 N at 1.21 Å, 7 O at 2.43 to 2.97 Å and 4 Si at 2.54 to 2.95 Å. Those two atoms are 1.21 Å apart.", "point_group": "C1", "atoms_Å": {"N#1": "0.000 0.000 0.000", "O#2": "0.432 1.075 -0.351", "Si#3": "-1.623 -0.456 -0.794", "Si#4": "1.170 -0.750 1.255"}, "largest_force_left_eV/Å": 0.007}, "electrons_in_r²SCAN": {"net_spin_μB": 0, "least_gap_within_one_spin_at_the_k_point_eV": 1.51, "energies_of_other_net_spins_above_it_unrelaxed_eV": {"2 μB": 0.5}}, "top_of_the_host's_phonon_bands_in_r²SCAN": "1226 cm⁻¹, from the force constants of a perfect cell of 144 sites. Those lack the long-range field of the longest longitudinal optical waves, which may lie higher, or in a gap. Without that field a gap among the optical bands can also close, and a mode in it then isn't listed.", "local_modes": [{"r²SCAN_wavenumber_cm⁻¹": 1596, "degeneracy": 1, "lies": "30% above the host's phonon bands", "motion": "It mainly stretches O#2–N#1.", "shares_of_its_kinetic_energy": {"N#1": 0.52, "O#2": 0.47}, "moves_for_a_longest_of_1": {"N#1": "-0.37 -0.88 0.29", "O#2": "0.32 0.79 -0.26"}, "changes_of_bonds_with_those_moves": {"N#1–O#2": 1.89, "N#1–Si#3": -0.4, "N#1–Si#4": -0.3}, "direction_of_N#1's_move": "73° from the c axis", "isotopes_in_r²SCAN": [{"change": "¹⁵N in place of ¹⁴N at N#1", "wavenumber_cm⁻¹": 1568, "shift_cm⁻¹": -28.0}, {"change": "¹⁸O in place of ¹⁶O at O#2", "wavenumber_cm⁻¹": 1553, "shift_cm⁻¹": -42.5}], "by_method_cm⁻¹": {"r²SCAN": 1596, "HSE06": 1742, "PBEsol": 1556, "RPBE": 1534}, "methods'_range_as_%_of_their_mean": 13.0}], "light_atoms_in_r²SCAN": [{"atom": "N#1", "neighbours_Å": {"O#2": 1.211, "Si#3": 1.864, "Si#4": 1.873}, "principal_axes": [{"axis": "-0.37 -0.88 0.29", "force_constant_eV/Å²": 72.1, "own_wavenumber_cm⁻¹": 1183, "quartiles_cm⁻¹": [380, 1600, 1600]}, {"axis": "-0.78 0.13 -0.61", "force_constant_eV/Å²": 31.3, "own_wavenumber_cm⁻¹": 779, "quartiles_cm⁻¹": [780, 860, 860]}, {"axis": "-0.50 0.45 0.74", "force_constant_eV/Å²": 11.0, "own_wavenumber_cm⁻¹": 462, "quartiles_cm⁻¹": [430, 500, 500]}]}], "bonds_by_method_Å": {"N#1–O#2": {"r²SCAN": 1.211, "HSE06": 1.193, "PBEsol": 1.218, "RPBE": 1.223}}, "host_crystal": {"primitive_cell_Å": ["4.9192 0.0000 0.0000", "-2.4596 4.2602 0.0000", "0.0000 0.0000 5.4160"], "supercell_matrices": {"72 sites": [[-1, -2, -1], [1, 2, -1], [2, 0, -1]]}}, "run_times": ["r²SCAN relaxation, force constants and local modes, in VASP, in the small cell (73 atoms): 951 s on 16 vCPUs (AMD EPYC).", "HSE06 relaxation and displacements, in VASP, in the small cell (73 atoms): 1,948 s on 16 vCPUs (AMD EPYC).", "PBEsol relaxation and displacements, in VASP, in the small cell (73 atoms): 242 s on 16 vCPUs (AMD EPYC).", "RPBE relaxation and displacements, in VASP, in the small cell (73 atoms): 389 s on 16 vCPUs (AMD EPYC).", "r²SCAN single point at another spin, in VASP, in the small cell (73 atoms): 76 s on 16 vCPUs (AMD EPYC)."]}